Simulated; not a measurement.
{"material": "P2₁/m TiS₃(001) on P-3m1 AgScSe₂(10-10)", "family": "junctions of semiconductors and insulators", "design": {"substrate": "AgScSe2", "film": "TiS3", "fit": 1}, "method": "One abrupt interface between two stoichiometric slabs in vacuum, at 0 K, with the film strained to the substrate. Each crystal was relaxed beforehand in r²SCAN+rVV10 in VASP. The learned potential PET-MAD ranked its faces and endings, and with D3 chose the arrangement, and but for a ferromagnet set the film's thinning and inner displacements and each slab's far face, which DFT holds as they are. r²SCAN+rVV10 in our DFT code (PAW, 480 eV, dipole correction) relaxed up to 6 Å on each side of the interface, and the same atoms of each slab alone, for up to three pairs of endings. The values are those of the pair with the highest work of separation less what its two cuts cost in the potential. Band edges are those of the unstrained bulk crystals in HSE06, plus any spin–orbit shift from r²SCAN in VASP, lined up by the atoms' potentials in each slab's middle, and followed to the interface along any field there.", "check_against_measurements": {"summary": "The valence offsets were compared with published measurements on 103 pairs, whatever face was measured, and the conduction offsets on 40, many of them derived from measured gaps. They were 0.91 and 0.93 eV off (root mean square). Half of the valence offsets were within 0.38 eV, but 19 missed by over 1 eV, and the worst by 3.9 eV. Sorted afterwards, those with a face that is said to be made neutral by a partly filled plane, or with a warning of a field, did no better than predicting no change, and those with a gap of over 6 eV were about 1.2 eV off. The work and the dipole are unchecked. About a fifth of the library was added after this comparison: most of its magnets, ordered alloys and semimetals, every crystal of over 24 atoms, and those with Pr, Nd or a noble gas.", "properties": {"valence offset": {"bar": "missed, with a mean error in a change of 0.92 eV, against a bar of 0.35 and 1.76 for predicting no change", "least_change_taken_as_resolved": "0.95 eV"}, "conduction offset": {"bar": "missed, with a mean error in a change of 0.70 eV, against a bar of 0.35 and 1.42 for predicting no change", "least_change_taken_as_resolved": "0.95 eV"}}}, "warnings": ["Nothing tests whether the two crystals would react, or whether this interface could be grown. Other faces, endings or oxygen contents can give very different values."], "substrate": {"formula": "AgScSe2", "space_group": "P-3m1", "lattice_lengths_A": [3.885, 3.885, 6.591], "face": "(10-10)", "cells_in_the_ending": 1, "outer_planes_before_relaxing": "Se, AgSc at 1.1 Å, Se at 2.2 Å", "hse06_gap_eV": 1.35, "spin_orbit_coupling_included": true, "bare_ionisation_energy_eV": 5.8, "bare_electron_affinity_eV": 4.45}, "film": {"formula": "TiS3", "space_group": "P2_1/m", "lattice_lengths_A": [4.988, 3.403, 8.81], "face": "(001)", "cells_in_the_ending": 1, "outer_planes_before_relaxing": "S₂, Ti at 1.5 Å, S at 2.4 Å", "hse06_gap_eV": 1.09, "spin_orbit_coupling_included": false, "bare_ionisation_energy_eV": 5.78, "bare_electron_affinity_eV": 4.69}, "fit": "6 cells of TiS₃(001) on 4 of AgScSe₂(10-10), with [010] along [0001], in 102.4 Å² and 256 atoms; the film is strained by +3.9% and −3.1% in the plane and +0.6% along its normal", "values": {"valence_offset_eV": -0.07, "conduction_offset_eV": -0.33, "work_of_separation_J_per_m2": 0.27, "shortest_distance_across_A": 3.47, "interface_dipole_eV": -0.09, "alignment": "between types I and II, as the two valence edges are nearly level"}, "standard_errors": {}, "definitions": {"valence_offset_eV": "The film's valence edge less the substrate's.", "conduction_offset_eV": "The film's conduction edge less the substrate's.", "work_of_separation_J_per_m2": "The energy to part the interface into two relaxed slabs, with the film still strained.", "shortest_distance_across_A": "The shortest distance between an atom of the substrate and one of the film.", "interface_dipole_eV": "How far joining raises the film's levels against the substrate's, from where a common vacuum level puts them."}, "search": ["the learned potential PET-MAD, with D3's dispersion, relaxed 32 placings, and has a work of separation of 0.28 J/m² for this one", "AgScSe₂ ends, before relaxing and in one cell of its face, in Se, AgSc at 1.1 Å, Se at 2.2 Å", "TiS₃ ends, before relaxing and in one cell of its face, in S₂, Ti at 1.5 Å, S at 2.4 Å"], "other_endings": [], "bonding": "shortest distance across 3.47 Å (S–Se, the film's atom first); contacts within 1.17 times their covalent radii and 0.7 Å of both atoms' shortest: none", "structure": {"cell_A": [[0.0, 6.591, 0.0], [-15.54, 0.0, 0.0], [0.0, 0.0, 64.0]], "symbols": "Se Ag Sc Se Se Ag Sc Se Se Ag Sc Se Se Ag Sc Se Se Ag Sc Se Se Ag Sc Se Se Ag Sc Se Se Ag Sc Se Se Ag Sc Se Se Ag Sc Se Se Ag Sc Se Se Ag Sc Se Se Ag Sc Se Se Ag Sc Se Se Ag Sc Se Se Ag Sc Se Se Ag Sc Se Se Ag Sc Se Se Ag Sc Se Se Ag Sc Se Se Ag Sc Se Se Ag Sc Se Se Ag Sc Se Se Ag Sc Se Se Ag Sc Se Se Ag Sc Se Se Ag Sc Se Se Ag Sc Se S S Ti S S Ti S S S S Ti S S Ti S S S S Ti S S Ti S S S S Ti S S Ti S S S S Ti S S Ti S S S S Ti S S Ti S S S S Ti S S Ti S S S S Ti S S Ti S S S S Ti S S Ti S S S S Ti S S Ti S S S S Ti S S Ti S S S S Ti S S Ti S S S S Ti S S Ti S S S S Ti S S Ti S S S S Ti S S Ti S S S S Ti S S Ti S S S S Ti S S Ti S S S S Ti S S Ti S S", "substrate_atoms": 112, "positions_from_the_learned_potential_A": [[-9.71, 1.6, 7.71], [-11.66, 6.53, 8.95], [-11.66, 2.93, 8.89], [-9.71, 4.68, 9.8], [-11.66, 1.69, 11.19], [-9.71, 6.48, 12.13], [-9.71, 3.29, 12.19], [-11.66, 4.83, 13.3], [-9.71, 1.76, 14.42], [-11.66, 0.0, 15.54], [-11.66, 3.3, 15.54], [-9.71, 4.83, 16.66], [-11.66, 1.76, 17.78], [-9.71, 0.0, 18.91], [-9.71, 3.3, 18.91], [-7.77, 4.83, 20.03], [-9.71, 1.76, 21.15], [-11.66, 0.0, 22.27], [-11.66, 3.3, 22.27], [-9.71, 4.83, 23.39], [-11.66, 1.76, 24.51], [-9.72, 0.12, 25.73], [-9.72, 3.3, 25.61], [-7.77, 4.9, 26.6], [-9.72, 1.91, 28.02], [-11.66, 0.09, 28.92], [-11.66, 3.66, 28.92], [-9.7, 5.0, 30.04], [-5.83, 1.6, 7.71], [-7.77, 6.53, 8.95], [-7.77, 2.93, 8.89], [-5.83, 4.68, 9.8], [-7.77, 1.69, 11.19], [-5.83, 6.48, 12.13], [-5.83, 3.29, 12.19], [-7.77, 4.83, 13.3], [-5.83, 1.76, 14.42], [-7.77, 0.0, 15.54], [-7.77, 3.3, 15.54], [-5.83, 4.83, 16.66], [-7.77, 1.76, 17.78], [-5.83, 0.0, 18.91], [-5.83, 3.3, 18.91], [-3.89, 4.83, 20.03], [-5.83, 1.76, 21.15], [-7.77, 0.0, 22.27], [-7.77, 3.3, 22.27], [-5.83, 4.83, 23.39], [-7.77, 1.76, 24.51], [-5.83, 0.12, 25.73], [-5.83, 3.3, 25.61], [-3.88, 4.9, 26.61], [-5.83, 1.91, 28.01], [-7.79, 0.1, 28.89], [-7.76, 3.66, 28.89], [-5.83, 5.03, 29.99], [-1.94, 1.6, 7.71], [-3.89, 6.53, 8.95], [-3.89, 2.93, 8.89], [-1.94, 4.68, 9.8], [-3.89, 1.69, 11.19], [-1.94, 6.48, 12.13], [-1.94, 3.29, 12.19], [-3.89, 4.83, 13.3], [-1.94, 1.76, 14.42], [-3.89, 0.0, 15.54], [-3.89, 3.3, 15.54], [-1.94, 4.83, 16.66], [-3.89, 1.76, 17.78], [-1.94, 0.0, 18.91], [-1.94, 3.3, 18.91], [-0.0, 4.83, 20.03], [-1.94, 1.76, 21.15], [-3.89, 0.0, 22.27], [-3.89, 3.3, 22.27], [-1.94, 4.83, 23.39], [-3.89, 1.76, 24.51], [-1.94, 0.12, 25.73], [-1.94, 3.3, 25.61], [-15.54, 4.9, 26.64], [-1.94, 1.91, 28.02], [-3.86, 0.1, 28.91], [-3.89, 3.66, 28.9], [-1.95, 4.99, 30.07], [-13.6, 1.6, 7.71], [-0.0, 6.53, 8.95], [-0.0, 2.93, 8.89], [-13.6, 4.68, 9.8], [-0.0, 1.69, 11.19], [-13.6, 6.48, 12.13], [-13.6, 3.29, 12.19], [-15.54, 4.83, 13.3], [-13.6, 1.76, 14.42], [-15.54, 0.0, 15.54], [-15.54, 3.3, 15.54], [-13.6, 4.83, 16.66], [-15.54, 1.76, 17.78], [-13.6, 0.0, 18.91], [-13.6, 3.3, 18.91], [-11.66, 4.83, 20.03], [-13.6, 1.76, 21.15], [-15.54, 0.0, 22.27], [-15.54, 3.3, 22.27], [-13.6, 4.83, 23.39], [-15.54, 1.76, 24.51], [-13.6, 0.12, 25.73], [-13.6, 3.3, 25.62], [-11.66, 4.9, 26.63], [-13.6, 1.91, 28.02], [-15.54, 0.08, 28.92], [-15.53, 3.66, 28.92], [-13.59, 5.01, 30.08], [-11.55, 4.94, 56.29], [-14.69, 4.93, 56.29], [-0.17, 6.58, 54.77], [-13.12, 6.58, 53.91], [-0.17, 4.93, 52.99], [-13.12, 4.93, 52.14], [-14.15, 0.0, 50.63], [-12.11, 6.57, 50.6], [-0.0, 4.96, 47.53], [-13.5, 4.92, 47.51], [-14.53, 6.58, 46.0], [-11.94, 6.58, 45.14], [-14.53, 4.93, 44.21], [-11.94, 4.93, 43.36], [-12.97, 0.0, 41.85], [-0.57, 6.57, 41.82], [-14.36, 4.96, 38.75], [-12.32, 4.92, 38.73], [-13.35, 6.58, 37.21], [-0.39, 6.58, 36.37], [-13.35, 4.93, 35.43], [-0.39, 4.94, 34.58], [-11.76, 0.0, 33.04], [-14.92, 6.59, 33.06], [-6.37, 4.94, 56.29], [-9.51, 4.93, 56.29], [-10.53, 6.58, 54.77], [-7.94, 6.58, 53.91], [-10.53, 4.93, 52.99], [-7.94, 4.93, 52.14], [-8.97, 0.0, 50.63], [-6.93, 6.57, 50.6], [-10.36, 4.96, 47.53], [-8.32, 4.92, 47.51], [-9.35, 6.58, 46.0], [-6.76, 6.58, 45.14], [-9.35, 4.93, 44.21], [-6.76, 4.93, 43.36], [-7.79, 0.0, 41.85], [-10.93, 6.57, 41.82], [-9.18, 4.96, 38.75], [-7.14, 4.92, 38.73], [-8.17, 6.58, 37.21], [-10.76, 6.58, 36.36], [-8.17, 4.94, 35.44], [-10.76, 4.94, 34.58], [-6.59, 0.01, 33.08], [-9.72, 0.01, 33.1], [-1.19, 4.94, 56.29], [-4.33, 4.93, 56.29], [-5.35, 6.58, 54.77], [-2.76, 6.58, 53.91], [-5.35, 4.93, 52.99], [-2.76, 4.93, 52.14], [-3.79, 0.0, 50.63], [-1.75, 6.57, 50.6], [-5.18, 4.96, 47.53], [-3.14, 4.92, 47.51], [-4.17, 6.58, 46.0], [-1.58, 6.58, 45.14], [-4.17, 4.93, 44.21], [-1.58, 4.93, 43.36], [-2.61, 0.0, 41.85], [-5.75, 6.57, 41.82], [-4.0, 4.96, 38.75], [-1.96, 4.92, 38.73], [-2.99, 6.58, 37.21], [-5.58, 6.58, 36.36], [-2.99, 4.94, 35.44], [-5.57, 4.94, 34.57], [-1.42, 0.02, 33.1], [-4.55, 6.59, 33.05], [-11.55, 1.65, 56.29], [-14.69, 1.63, 56.29], [-0.17, 3.29, 54.77], [-13.12, 3.28, 53.91], [-0.17, 1.64, 52.99], [-13.12, 1.64, 52.14], [-14.15, 3.3, 50.63], [-12.11, 3.27, 50.6], [-0.0, 1.67, 47.53], [-13.5, 1.62, 47.51], [-14.53, 3.29, 46.0], [-11.94, 3.29, 45.14], [-14.53, 1.64, 44.21], [-11.94, 1.64, 43.36], [-12.97, 3.3, 41.85], [-0.57, 3.27, 41.82], [-14.36, 1.67, 38.75], [-12.32, 1.62, 38.73], [-13.35, 3.29, 37.21], [-0.39, 3.29, 36.37], [-13.35, 1.64, 35.44], [-0.39, 1.64, 34.61], [-11.76, 3.28, 33.02], [-14.94, 3.27, 33.03], [-6.37, 1.65, 56.29], [-9.51, 1.63, 56.29], [-10.53, 3.29, 54.77], [-7.94, 3.28, 53.91], [-10.53, 1.64, 52.99], [-7.94, 1.64, 52.14], [-8.97, 3.3, 50.63], [-6.93, 3.27, 50.6], [-10.36, 1.67, 47.53], [-8.32, 1.62, 47.51], [-9.35, 3.29, 46.0], [-6.76, 3.29, 45.14], [-9.35, 1.64, 44.21], [-6.76, 1.64, 43.36], [-7.79, 3.3, 41.85], [-10.93, 3.27, 41.82], [-9.18, 1.67, 38.75], [-7.14, 1.62, 38.73], [-8.17, 3.29, 37.21], [-10.77, 3.29, 36.36], [-8.17, 1.64, 35.44], [-10.77, 1.64, 34.6], [-6.6, 3.28, 33.08], [-9.72, 3.27, 33.12], [-1.19, 1.65, 56.29], [-4.33, 1.63, 56.29], [-5.35, 3.29, 54.77], [-2.76, 3.28, 53.91], [-5.35, 1.64, 52.99], [-2.76, 1.64, 52.14], [-3.79, 3.3, 50.63], [-1.75, 3.27, 50.6], [-5.18, 1.67, 47.53], [-3.14, 1.62, 47.51], [-4.17, 3.29, 46.0], [-1.58, 3.29, 45.14], [-4.17, 1.64, 44.21], [-1.58, 1.64, 43.36], [-2.61, 3.3, 41.85], [-5.75, 3.27, 41.82], [-4.0, 1.67, 38.75], [-1.96, 1.62, 38.73], [-2.99, 3.29, 37.21], [-5.57, 3.3, 36.36], [-2.99, 1.64, 35.44], [-5.56, 1.64, 34.59], [-1.44, 3.28, 33.13], [-4.56, 3.28, 33.03]], "relaxed_positions_A": [[-9.71, 1.6, 7.71], [-11.66, 6.53, 8.95], [-11.66, 2.93, 8.89], [-9.71, 4.68, 9.8], [-11.66, 1.69, 11.19], [-9.71, 6.48, 12.13], [-9.71, 3.29, 12.19], [-11.66, 4.83, 13.3], [-9.71, 1.76, 14.42], [-11.66, 0.0, 15.54], [-11.66, 3.3, 15.54], [-9.71, 4.83, 16.66], [-11.66, 1.76, 17.78], [-9.71, 0.0, 18.91], [-9.71, 3.3, 18.91], [-7.77, 4.83, 20.03], [-9.71, 1.76, 21.15], [-11.66, 0.0, 22.27], [-11.66, 3.3, 22.27], [-9.71, 4.83, 23.39], [-11.66, 1.76, 24.51], [-9.72, 0.13, 25.77], [-9.72, 3.31, 25.6], [-7.77, 4.91, 26.6], [-9.72, 1.9, 28.01], [-11.66, 0.12, 28.95], [-11.66, 3.66, 28.9], [-9.71, 5.01, 30.01], [-5.83, 1.6, 7.71], [-7.77, 6.53, 8.95], [-7.77, 2.93, 8.89], [-5.83, 4.68, 9.8], [-7.77, 1.69, 11.19], [-5.83, 6.48, 12.13], [-5.83, 3.29, 12.19], [-7.77, 4.83, 13.3], [-5.83, 1.76, 14.42], [-7.77, 0.0, 15.54], [-7.77, 3.3, 15.54], [-5.83, 4.83, 16.66], [-7.77, 1.76, 17.78], [-5.83, 0.0, 18.91], [-5.83, 3.3, 18.91], [-3.89, 4.83, 20.03], [-5.83, 1.76, 21.15], [-7.77, 0.0, 22.27], [-7.77, 3.3, 22.27], [-5.83, 4.83, 23.39], [-7.77, 1.76, 24.51], [-5.83, 0.13, 25.76], [-5.83, 3.31, 25.6], [-3.88, 4.9, 26.61], [-5.82, 1.9, 28.01], [-7.78, 0.13, 28.92], [-7.77, 3.66, 28.89], [-5.83, 5.04, 29.98], [-1.94, 1.6, 7.71], [-3.89, 6.53, 8.95], [-3.89, 2.93, 8.89], [-1.94, 4.68, 9.8], [-3.89, 1.69, 11.19], [-1.94, 6.48, 12.13], [-1.94, 3.29, 12.19], [-3.89, 4.83, 13.3], [-1.94, 1.76, 14.42], [-3.89, 0.0, 15.54], [-3.89, 3.3, 15.54], [-1.94, 4.83, 16.66], [-3.89, 1.76, 17.78], [-1.94, 0.0, 18.91], [-1.94, 3.3, 18.91], [0.0, 4.83, 20.03], [-1.94, 1.76, 21.15], [-3.89, 0.0, 22.27], [-3.89, 3.3, 22.27], [-1.94, 4.83, 23.39], [-3.89, 1.76, 24.51], [-1.94, 0.13, 25.76], [-1.94, 3.31, 25.61], [-15.54, 4.91, 26.62], [-1.94, 1.9, 28.01], [-3.86, 0.13, 28.94], [-3.88, 3.66, 28.9], [-1.94, 5.01, 30.03], [-13.6, 1.6, 7.71], [-0.0, 6.53, 8.95], [-0.0, 2.93, 8.89], [-13.6, 4.68, 9.8], [-0.0, 1.69, 11.19], [-13.6, 6.48, 12.13], [-13.6, 3.29, 12.19], [-15.54, 4.83, 13.3], [-13.6, 1.76, 14.42], [-15.54, 0.0, 15.54], [-15.54, 3.3, 15.54], [-13.6, 4.83, 16.66], [-15.54, 1.76, 17.78], [-13.6, 0.0, 18.91], [-13.6, 3.3, 18.91], [-11.66, 4.83, 20.03], [-13.6, 1.76, 21.15], [-15.54, 0.0, 22.27], [-15.54, 3.3, 22.27], [-13.6, 4.83, 23.39], [-15.54, 1.76, 24.51], [-13.6, 0.13, 25.76], [-13.6, 3.31, 25.61], [-11.66, 4.9, 26.62], [-13.6, 1.9, 28.01], [-15.54, 0.12, 28.96], [-15.53, 3.67, 28.9], [-13.59, 5.03, 30.03], [-11.55, 4.94, 56.29], [-14.69, 4.93, 56.29], [-0.17, 6.59, 54.77], [-13.12, 6.58, 53.91], [-0.17, 4.94, 52.99], [-13.12, 4.94, 52.14], [-14.15, 0.0, 50.63], [-12.11, 6.57, 50.6], [-0.0, 4.96, 47.53], [-13.5, 4.92, 47.51], [-14.53, 6.58, 46.0], [-11.94, 6.58, 45.14], [-14.54, 4.94, 44.21], [-11.94, 4.94, 43.35], [-12.97, 0.0, 41.84], [-0.57, 6.57, 41.81], [-14.36, 4.96, 38.75], [-12.32, 4.92, 38.72], [-13.35, 6.58, 37.21], [-0.39, 6.58, 36.38], [-13.35, 4.94, 35.42], [-0.39, 4.94, 34.58], [-11.77, -0.0, 33.03], [-14.93, 6.59, 33.05], [-6.37, 4.94, 56.29], [-9.51, 4.93, 56.29], [-10.53, 6.59, 54.77], [-7.94, 6.58, 53.91], [-10.53, 4.94, 52.99], [-7.94, 4.94, 52.14], [-8.97, 0.0, 50.63], [-6.93, 6.57, 50.6], [-10.36, 4.96, 47.53], [-8.32, 4.92, 47.51], [-9.35, 6.58, 46.0], [-6.76, 6.58, 45.14], [-9.36, 4.94, 44.21], [-6.76, 4.94, 43.35], [-7.79, 0.0, 41.84], [-10.93, 6.57, 41.81], [-9.18, 4.96, 38.75], [-7.14, 4.92, 38.72], [-8.17, 6.58, 37.21], [-10.76, 6.58, 36.37], [-8.17, 4.94, 35.43], [-10.77, 4.94, 34.58], [-6.6, -0.0, 33.07], [-9.73, 0.0, 33.1], [-1.19, 4.94, 56.29], [-4.33, 4.93, 56.29], [-5.35, 6.59, 54.77], [-2.76, 6.58, 53.91], [-5.35, 4.94, 52.99], [-2.76, 4.94, 52.14], [-3.79, 0.0, 50.63], [-1.75, 6.57, 50.6], [-5.18, 4.96, 47.53], [-3.14, 4.92, 47.51], [-4.17, 6.58, 46.0], [-1.58, 6.58, 45.14], [-4.18, 4.94, 44.21], [-1.58, 4.94, 43.35], [-2.61, 0.0, 41.84], [-5.75, 6.57, 41.81], [-4.0, 4.96, 38.75], [-1.96, 4.92, 38.72], [-2.99, 6.58, 37.21], [-5.57, 6.58, 36.37], [-2.99, 4.94, 35.42], [-5.57, 4.94, 34.57], [-1.43, 0.01, 33.1], [-4.56, 6.58, 33.04], [-11.55, 1.65, 56.29], [-14.69, 1.63, 56.29], [-0.17, 3.29, 54.77], [-13.12, 3.29, 53.91], [-0.17, 1.64, 52.99], [-13.12, 1.64, 52.14], [-14.15, 3.3, 50.63], [-12.11, 3.27, 50.6], [-0.0, 1.67, 47.53], [-13.5, 1.62, 47.51], [-14.53, 3.29, 46.0], [-11.94, 3.29, 45.14], [-14.54, 1.64, 44.21], [-11.94, 1.64, 43.35], [-12.97, 3.3, 41.84], [-0.57, 3.27, 41.81], [-14.36, 1.67, 38.75], [-12.32, 1.62, 38.72], [-13.35, 3.29, 37.21], [-0.39, 3.29, 36.37], [-13.35, 1.64, 35.42], [-0.38, 1.64, 34.6], [-11.76, 3.28, 33.01], [-14.93, 3.28, 33.04], [-6.37, 1.65, 56.29], [-9.51, 1.63, 56.29], [-10.53, 3.29, 54.77], [-7.94, 3.29, 53.91], [-10.53, 1.64, 52.99], [-7.94, 1.64, 52.14], [-8.97, 3.3, 50.63], [-6.93, 3.27, 50.6], [-10.36, 1.67, 47.53], [-8.32, 1.62, 47.51], [-9.35, 3.29, 46.0], [-6.76, 3.29, 45.14], [-9.36, 1.64, 44.21], [-6.76, 1.64, 43.35], [-7.79, 3.3, 41.84], [-10.93, 3.27, 41.81], [-9.18, 1.67, 38.75], [-7.14, 1.62, 38.72], [-8.17, 3.29, 37.21], [-10.77, 3.29, 36.37], [-8.17, 1.64, 35.43], [-10.78, 1.64, 34.59], [-6.6, 3.28, 33.07], [-9.72, 3.28, 33.11], [-1.19, 1.65, 56.29], [-4.33, 1.63, 56.29], [-5.35, 3.29, 54.77], [-2.76, 3.29, 53.91], [-5.35, 1.64, 52.99], [-2.76, 1.64, 52.14], [-3.79, 3.3, 50.63], [-1.75, 3.27, 50.6], [-5.18, 1.67, 47.53], [-3.14, 1.62, 47.51], [-4.17, 3.29, 46.0], [-1.58, 3.29, 45.14], [-4.18, 1.64, 44.21], [-1.58, 1.64, 43.35], [-2.61, 3.3, 41.84], [-5.75, 3.27, 41.81], [-4.0, 1.67, 38.75], [-1.96, 1.62, 38.72], [-2.99, 3.29, 37.21], [-5.57, 3.29, 36.36], [-2.99, 1.64, 35.43], [-5.57, 1.64, 34.58], [-1.43, 3.28, 33.11], [-4.56, 3.28, 33.03]], "largest_force_eV_per_A": 0.022}, "run_times": ["structure search with the learned potential PET-MAD and D3 (256 atoms): 248 s on 16 vCPUs (Intel Xeon).", "r²SCAN+rVV10 potentials and edges of a bulk crystal in our DFT code, 2 runs (4 to 8 atoms): 3 to 4 s each on 16 vCPUs (AMD EPYC).", "HSE06 band edges of a bulk crystal in our DFT code, 2 runs (4 to 8 atoms): 6 to 14 s each on 16 vCPUs (AMD EPYC).", "r²SCAN+rVV10 relaxation of a slab in our DFT code (256 atoms): 1,018 s on 60 vCPUs (AMD EPYC).", "r²SCAN+rVV10 single point of a slab in our DFT code (256 atoms): 458 s on 60 vCPUs (AMD EPYC).", "r²SCAN+rVV10 relaxation of a slab in our DFT code, 2 runs (112 to 144 atoms): 175 to 311 s each on 16 vCPUs (AMD EPYC).", "r²SCAN+rVV10 single point of a slab in our DFT code, 2 runs (112 to 144 atoms): 93 to 95 s each on 16 vCPUs (AMD EPYC)."]}